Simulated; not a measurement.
{"property": "how strain changes a hop's barrier", "host": "fcc Rh", "formula": "Rh", "defect": "an interstitial F", "symbol": "F_i", "charges": [0], "method": "Plane-wave PAW DFT, as the runs below name it.", "no_result": "The saddle search stopped at step 7 on a point that it couldn't confirm as either a saddle or a minimum.", "run_times": ["PBEsol relaxation and search for lower states of the perfect supercell, in the DFT code (108 atoms): 81 s on 32 vCPUs (AMD EPYC).", "PBEsol relaxation and search for lower states, in the DFT code (109 atoms): 216 s on 32 vCPUs (AMD EPYC).", "PBEsol relaxations and searches for lower states under strain of the perfect supercell, in the DFT code, 3 runs (108 atoms): 159 to 467 s each on 32 vCPUs (AMD EPYC).", "PBEsol relaxations and searches for lower states under strain, in the DFT code, 3 runs (109 atoms): 410 to 1,244 s each on 32 vCPUs (AMD EPYC, Intel Xeon).", "PBEsol saddle search, in the DFT code (109 atoms): 553 s on 32 vCPUs (AMD EPYC).", "PBEsol saddle search and search for lower states, in the DFT code, 2 runs (109 atoms): 1,808 to 1,825 s each on 32 vCPUs (AMD EPYC)."]}